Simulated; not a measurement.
{"series": "Adsorption of trimethylsilyl compounds, Me3SiX, on Si(100)-(2×1), with one Cl on each dimer atom", "what_changes": "the group X", "about": "These values are gathered from the members' own records, and the series may have further members that aren't given here. A pair of members is compared in the methods that have both. The methods disagree on it if two put it in opposite orders, each by more than any stated margin, and it's otherwise too close to tell if one is within that margin. Signs are counted likewise. A percentage is null where the mean size is within the margin. Agreement between methods doesn't show that they're right.", "quantities": [{"quantity": "adsorption energy, in eV", "methods_and_checks": ["Plane-wave PAW DFT, with one adsorbate in a periodic slab's cell. A learned potential proposed the poses, r²SCAN+rVV10 relaxed the best, and the other functionals took its lowest structure, which they relaxed again on metals and left as it was elsewhere, so another form may be lower in them. Each value is for the lowest structure found in which the adsorbate stays whole, counted from the clean slab and the free adsorbate, and is negative for binding. A member that reacted in every start, or in effect in its lowest structure, is missing. Reactions weren't searched for and no barrier was calculated, so a member with no remark on a lower product may be only metastable too. Members can also differ in their cell, as each one's coverage shows, and unlike surfaces in their slab's thickness and in how fully they're ended."], "members": [{"member": "SiHMe3", "note": "0.8 per nm²; no bond to the surface; its class is unchecked against measurements", "r²SCAN+rVV10": -0.28, "rev-vdW-DF2": -0.26, "RPBE-D3": -0.28, "HSE06-D3": -0.32, "ωB97M-V": -0.31}, {"member": "SiMe4", "note": "0.8 per nm²; no bond to the surface; its class is unchecked against measurements", "r²SCAN+rVV10": -0.29, "rev-vdW-DF2": -0.27, "RPBE-D3": -0.29, "HSE06-D3": -0.33, "ωB97M-V": -0.33}, {"member": "SiMe3F", "note": "0.8 per nm²; no bond to the surface; its class is unchecked against measurements", "r²SCAN+rVV10": -0.28, "rev-vdW-DF2": -0.24, "RPBE-D3": -0.26, "HSE06-D3": -0.31, "ωB97M-V": -0.31}, {"member": "SiMe3Cl", "note": "0.8 per nm²; no bond to the surface; its class is unchecked against measurements", "r²SCAN+rVV10": -0.3, "rev-vdW-DF2": -0.28, "RPBE-D3": -0.29, "HSE06-D3": -0.36, "ωB97M-V": -0.34}, {"member": "SiMe3(OH)", "note": "0.8 per nm²; no bond to the surface; its class is unchecked against measurements", "r²SCAN+rVV10": -0.33, "rev-vdW-DF2": -0.28, "RPBE-D3": -0.31, "HSE06-D3": -0.35, "ωB97M-V": -0.34}, {"member": "SiMe3(OMe)", "note": "0.8 per nm²; no bond to the surface; its class is unchecked against measurements", "r²SCAN+rVV10": -0.36, "rev-vdW-DF2": -0.33, "RPBE-D3": -0.34, "HSE06-D3": -0.4, "ωB97M-V": -0.4}, {"member": "SiMe3(OEt)", "note": "0.8 per nm²; no bond to the surface; its class is unchecked against measurements", "r²SCAN+rVV10": -0.42, "rev-vdW-DF2": -0.38, "RPBE-D3": -0.38, "HSE06-D3": -0.45, "ωB97M-V": -0.46}, {"member": "SiMe3(NMe2)", "note": "0.8 per nm²; no bond to the surface; its class is unchecked against measurements", "r²SCAN+rVV10": -0.47, "rev-vdW-DF2": -0.44, "RPBE-D3": -0.43, "HSE06-D3": -0.49, "ωB97M-V": -0.5}, {"member": "SiMe3(NEt2)", "note": "0.8 per nm²; no bond to the surface; its class is unchecked against measurements; its own record has a doubt", "r²SCAN+rVV10": -0.52, "rev-vdW-DF2": -0.49, "RPBE-D3": -0.48, "HSE06-D3": -0.57}, {"member": "SiMe3(NC4H8)", "note": "0.8 per nm²; no bond to the surface; its class is unchecked against measurements", "r²SCAN+rVV10": -0.53, "rev-vdW-DF2": -0.51, "RPBE-D3": -0.51, "HSE06-D3": -0.57, "ωB97M-V": -0.58}, {"member": "SiMe3(NHSiMe3)", "note": "0.8 per nm²; no bond to the surface; its class is unchecked against measurements", "r²SCAN+rVV10": -0.49, "rev-vdW-DF2": -0.46, "RPBE-D3": -0.48, "HSE06-D3": -0.56, "ωB97M-V": -0.56}], "agreement": {"margin": 0.05, "all methods": {"on_each_member's_sign": {"agree": 11, "disagree": 0}, "on_each_pair's_order": {"agree": 35, "disagree": 0, "too_close_to_tell": 20}}, "rev-vdW-DF2 against r²SCAN+rVV10": {"on_each_member's_sign": {"agree": 11, "disagree": 0}, "on_each_pair's_order": {"agree": 36, "disagree": 0, "too_close_to_tell": 19}, "mean_difference": 0.03, "mean_absolute_difference_as_percent_of_the_mean_size": 7.7, "mean_absolute_difference_in_changes_between_members_as_percent_of_their_mean_size": 9.6}, "RPBE-D3 against r²SCAN+rVV10": {"on_each_member's_sign": {"agree": 11, "disagree": 0}, "on_each_pair's_order": {"agree": 35, "disagree": 0, "too_close_to_tell": 20}, "mean_difference": 0.02, "mean_absolute_difference_as_percent_of_the_mean_size": 5.2, "mean_absolute_difference_in_changes_between_members_as_percent_of_their_mean_size": 14.5}, "HSE06-D3 against r²SCAN+rVV10": {"on_each_member's_sign": {"agree": 11, "disagree": 0}, "on_each_pair's_order": {"agree": 36, "disagree": 0, "too_close_to_tell": 19}, "mean_difference": -0.04, "mean_absolute_difference_as_percent_of_the_mean_size": 10.3, "mean_absolute_difference_in_changes_between_members_as_percent_of_their_mean_size": 15.1}, "ωB97M-V against r²SCAN+rVV10": {"on_each_member's_sign": {"agree": 10, "disagree": 0}, "on_each_pair's_order": {"agree": 31, "disagree": 0, "too_close_to_tell": 14}, "mean_difference": -0.038, "mean_absolute_difference_as_percent_of_the_mean_size": 10.1, "mean_absolute_difference_in_changes_between_members_as_percent_of_their_mean_size": 15.2}}}]}